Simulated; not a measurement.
{"material": "P-3m1 HfSe₂(0001) on P2₁/m PbTi₃O₇(001)", "family": "junctions of semiconductors and insulators", "design": {"substrate": "PbTi3O7", "film": "HfSe2", "fit": 1}, "method": "One abrupt interface between two stoichiometric slabs in vacuum, at 0 K, with the film strained to the substrate. Indices are on the axes of each space group's standard setting. Each crystal was relaxed beforehand in r²SCAN+rVV10 in VASP. The learned potential PET-MAD ranked its faces and endings, and with D3 chose the arrangement, and but for magnetic metals and some other magnets set the film's thinning and inner displacements and each slab's far face, which DFT holds as they are. r²SCAN+rVV10 in our DFT code (PAW, 480 eV, dipole correction) relaxed up to 6 Å on each side of the interface, and the same atoms of each slab alone, for up to three pairs of endings. The values are those of the pair with the highest work of separation less the cost of its two cuts, which is the potential's less what the bare slabs gain in DFT. Band edges are those of the unstrained bulk crystals in HSE06, plus any spin–orbit shift from r²SCAN in VASP, lined up by the atoms' potentials in each slab's middle, and followed to the interface along any field there.", "check_against_measurements": {"summary": "The valence offsets were compared with published measurements on 103 pairs, whatever face was measured, and the conduction offsets on 40, many of them derived from measured gaps. They were 0.91 and 0.93 eV off (root mean square). Half of the valence offsets were within 0.38 eV, but 19 missed by over 1 eV, and the worst by 3.9 eV. Sorted afterwards, those with a face that is said to be made neutral by a partly filled plane, or with a warning of a field, did no better than predicting no change, and those with a gap of over 6 eV were about 1.2 eV off. The work and the dipole are unchecked. About a fifth of the library was added after this comparison: most of its magnets, ordered alloys and semimetals, every crystal of over 24 atoms, and those with Pr, Nd or a noble gas.", "properties": {"valence offset": {"bar": "missed, with a mean error in a change of 0.92 eV, against a bar of 0.35 and 1.76 for predicting no change", "least_change_taken_as_resolved": "0.95 eV"}, "conduction offset": {"bar": "missed, with a mean error in a change of 0.70 eV, against a bar of 0.35 and 1.42 for predicting no change", "least_change_taken_as_resolved": "0.95 eV"}}}, "warnings": ["Nothing tests how far the two crystals would react in time, or whether this interface could be grown. Other faces, endings or oxygen contents can give very different values."], "substrate": {"formula": "PbTi3O7", "space_group": "P2_1/m", "lattice_lengths_A": [6.585, 3.808, 10.722], "face": "(001)", "cells_in_the_ending": 1, "outer_planes_before_relaxing": "O, TiO at 0.8 Å, O at 1.0 Å, Ti at 1.6 Å", "on_the_relaxed_bare_face": "each element's outermost atom lies at a depth of 0.0 Å for O, 0.7 Å for Ti and 5.8 Å for Pb", "hse06_gap_eV": 3.29, "r2scan_rvv10_gap_without_spin_orbit_coupling_eV": 2.32, "spin_orbit_coupling_included": true, "bare_ionisation_energy_eV": 7.19, "bare_electron_affinity_eV": 3.9}, "film": {"formula": "HfSe2", "space_group": "P-3m1", "lattice_lengths_A": [3.755, 3.755, 6.19], "face": "(0001)", "cells_in_the_ending": 1, "outer_planes_before_relaxing": "Se, Hf at 1.6 Å", "on_the_relaxed_bare_face": "each element's outermost atom lies at a depth of 0.0 Å for Se and 1.5 Å for Hf", "note": "The lattice lengths are the unstrained crystal's, and the bare levels the strained film's.", "hse06_gap_eV": 1.0, "r2scan_rvv10_gap_without_spin_orbit_coupling_eV": 0.78, "spin_orbit_coupling_included": true, "bare_ionisation_energy_eV": 5.93, "bare_electron_affinity_eV": 4.93}, "fit": "2 cells of HfSe₂(0001) on 1 of PbTi₃O₇(001), with [11-20] along [010], in 25.1 Å² and 68 atoms; the film is strained by +1.4% and +1.2% in the plane and −1.0% along its normal", "values": {"valence_offset_eV": 0.44, "conduction_offset_eV": -1.85, "work_of_separation_J_per_m2": 0.41, "shortest_distance_across_A": 2.95, "interface_dipole_eV": -0.82, "alignment": "straddling (type I), with the lower conduction edge in HfSe₂ and the higher valence edge in HfSe₂"}, "standard_errors": {}, "definitions": {"valence_offset_eV": "The film's valence edge less the substrate's.", "conduction_offset_eV": "The film's conduction edge less the substrate's.", "work_of_separation_J_per_m2": "The energy to part the interface into two relaxed slabs, with the film still strained.", "shortest_distance_across_A": "The shortest distance between an atom of the substrate and one of the film.", "interface_dipole_eV": "How far joining raises the film's levels against the substrate's, from where a common vacuum level puts them."}, "search": ["the learned potential PET-MAD, with D3's dispersion, relaxed 32 placings of 2 pairs of endings, and has a work of separation of 0.50 J/m² for this one", "PbTi₃O₇ ends, before relaxing and in one cell of its face, in O, TiO at 0.8 Å, O at 1.0 Å, Ti at 1.6 Å", "HfSe₂ ends, before relaxing and in one cell of its face, in Se, Hf at 1.6 Å"], "other_endings": ["in the same DFT with PbTi₃O₇ ending in PbO, TiO at 0.9 Å, O at 1.3 Å, O₂ at 2.5 Å, which ranks 0.09 J/m² behind: valence offset +0.20 eV, conduction offset −2.09 eV, dipole +0.04 eV and work of separation 0.32 J/m², with a bare ionisation energy of 6.09 eV for PbTi₃O₇ and Se–O nearest across (its joined cell's furthest atom, of Pb, moved 0.64 Å)"], "bonding": "shortest distance across 2.95 Å (Se–Ti, the film's atom first); contacts within 1.17 times their covalent radii and 0.7 Å of both atoms' shortest: Se–Ti 4.0 per nm² at 2.95 Å", "structure": {"cell_A": [[3.808, 0.0, 0.0], [0.0, 6.585, 0.0], [0.0, 0.0, 57.6]], "symbols": "O Pb Ti O O O O Ti Pb O O Ti O O Ti O O Ti O O Ti O O Pb Ti O O O O Ti Pb O O Ti O O Ti O O Ti O O Ti O Se Hf Se Se Hf Se Se Hf Se Se Hf Se Se Hf Se Se Hf Se Se Hf Se Se Hf Se", "substrate_atoms": 44, "positions_from_the_learned_potential_A": [[2.85, 1.17, 6.83], [0.95, 2.67, 7.09], [2.85, 6.39, 8.04], [0.95, 6.57, 8.33], [2.85, 4.56, 7.99], [0.95, 2.52, 9.4], [2.85, 0.56, 9.86], [0.95, 0.78, 10.12], [2.85, 3.82, 10.24], [0.95, 5.47, 10.85], [0.95, 1.13, 12.02], [0.95, 5.73, 12.64], [0.95, 3.81, 12.93], [2.86, 5.81, 13.04], [0.95, 2.18, 13.61], [2.86, 1.92, 14.07], [0.95, 0.09, 14.52], [2.86, 6.42, 14.98], [0.95, 2.79, 15.54], [2.86, 4.78, 15.66], [2.86, 2.87, 15.95], [2.86, 0.89, 16.57], [2.86, 3.15, 17.75], [0.95, 4.88, 18.0], [2.86, 1.28, 18.53], [0.95, 1.48, 18.81], [2.86, 6.07, 19.02], [0.95, 4.05, 20.18], [2.86, 2.05, 20.39], [0.95, 2.26, 20.67], [2.86, 5.24, 21.2], [0.95, 0.38, 21.45], [0.95, 2.61, 22.62], [0.96, 0.64, 23.27], [0.95, 5.3, 23.46], [2.86, 0.68, 23.69], [0.95, 3.7, 24.16], [2.86, 3.55, 24.58], [0.95, 1.54, 25.13], [2.86, 1.2, 25.68], [0.95, 4.29, 26.07], [2.86, 6.21, 26.46], [2.86, 4.24, 26.38], [2.86, 2.52, 27.0], [2.86, 2.44, 50.77], [0.96, 3.53, 49.24], [0.96, 1.34, 47.71], [2.87, 2.43, 44.61], [0.97, 3.53, 43.08], [0.97, 1.33, 41.54], [2.87, 2.43, 38.48], [0.97, 3.53, 36.95], [0.97, 1.33, 35.42], [2.86, 2.42, 32.34], [0.96, 3.46, 30.8], [0.96, 1.31, 29.27], [0.96, 5.73, 50.77], [2.86, 0.24, 49.24], [2.86, 4.63, 47.71], [0.97, 5.72, 44.61], [2.87, 0.23, 43.08], [2.87, 4.62, 41.54], [0.97, 5.72, 38.48], [2.87, 0.23, 36.95], [2.87, 4.62, 35.42], [0.96, 5.69, 32.3], [2.87, 0.25, 30.79], [2.86, 4.61, 29.27]], "relaxed_positions_A": [[2.85, 1.17, 6.83], [0.95, 2.67, 7.09], [2.85, 6.39, 8.04], [0.95, 6.57, 8.33], [2.85, 4.56, 7.99], [0.95, 2.52, 9.4], [2.85, 0.56, 9.86], [0.95, 0.78, 10.12], [2.85, 3.82, 10.24], [0.95, 5.47, 10.85], [0.95, 1.13, 12.02], [0.95, 5.73, 12.64], [0.95, 3.81, 12.93], [2.86, 5.81, 13.04], [0.95, 2.18, 13.61], [2.86, 1.92, 14.07], [0.95, 0.09, 14.52], [2.86, 6.42, 14.98], [0.95, 2.79, 15.54], [2.86, 4.78, 15.66], [2.86, 2.87, 15.95], [2.86, 0.89, 16.57], [2.86, 3.15, 17.75], [0.95, 4.88, 18.0], [2.86, 1.28, 18.53], [0.95, 1.48, 18.81], [2.86, 6.07, 19.02], [0.95, 4.05, 20.18], [2.86, 2.05, 20.39], [0.95, 2.26, 20.67], [2.86, 5.24, 21.2], [0.95, 0.38, 21.45], [0.95, 2.61, 22.62], [0.95, 0.65, 23.27], [0.95, 5.31, 23.47], [2.86, 0.68, 23.71], [0.95, 3.7, 24.16], [2.86, 3.56, 24.59], [0.95, 1.55, 25.14], [2.86, 1.2, 25.69], [0.95, 4.29, 26.09], [2.86, 6.22, 26.48], [2.86, 4.24, 26.39], [2.86, 2.52, 27.02], [2.86, 2.43, 50.82], [0.95, 3.53, 49.29], [0.95, 1.33, 47.76], [2.87, 2.43, 44.66], [0.96, 3.52, 43.13], [0.96, 1.32, 41.59], [2.87, 2.43, 38.53], [0.96, 3.52, 37.0], [0.96, 1.32, 35.47], [2.86, 2.44, 32.39], [0.96, 3.5, 30.84], [0.96, 1.33, 29.31], [0.96, 5.73, 50.82], [2.86, 0.23, 49.29], [2.86, 4.63, 47.76], [0.96, 5.72, 44.66], [2.87, 0.23, 43.13], [2.86, 4.62, 41.59], [0.96, 5.72, 38.53], [2.87, 0.23, 37.0], [2.86, 4.62, 35.47], [0.96, 5.71, 32.36], [2.86, 0.26, 30.84], [2.86, 4.63, 29.31]], "largest_force_eV_per_A": 0.05}, "run_times": ["structure search with the learned potential PET-MAD and D3 (68 atoms): 142 s on 16 vCPUs (AMD EPYC).", "r²SCAN+rVV10 potentials and edges of a bulk crystal in our DFT code, 2 runs (3 to 22 atoms): 3 to 18 s each on 16 vCPUs (AMD EPYC).", "HSE06 band edges of a bulk crystal in our DFT code (22 atoms): 10 s on 60 vCPUs (AMD EPYC).", "HSE06 band edges of a bulk crystal in our DFT code (3 atoms): 6 s on 16 vCPUs (AMD EPYC).", "r²SCAN+rVV10 relaxation of a slab in our DFT code, 5 runs (24 to 68 atoms): 57 to 312 s each on 16 vCPUs (AMD EPYC, Intel Xeon).", "r²SCAN+rVV10 single point of a slab in our DFT code, 5 runs (24 to 68 atoms): 32 to 115 s each on 16 vCPUs (AMD EPYC, Intel Xeon)."]}